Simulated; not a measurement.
{"formula": "La3AgGa3Ge2", "space_group": "P-62m", "property": "orbital make-up of the electronic states", "method": {"name": "r²SCAN, with Löwdin's projections of the states", "program": "our DFT code", "known_error": "In our tests on 61 crystals, our DFT code and VASP agreed within 0.05 eV on a centre and 1 point on a share nine times in ten, but another choice of orbitals often changes a share by 10 to 60% of itself, and typically moves a centre by 0.1 eV, or by 0.3 for an early metal's d and 0.7 for a metal's p."}, "notes": ["Our DFT code projects the states on free atoms' orbitals, made orthogonal by Löwdin's method, and our own script averages over energy, so counts and shares are approximate.", "A shell's centre is the mean energy of the middle 80% of its filled states, over all its element's atoms, and its marks are the means around their 10% and 90% points. Its count includes its share of the bonds, so a formally empty shell has one too.", "Energies are from the Fermi level, and states are counted down to −12 eV, or −17 for La 5d, Ga 4s, Ga 4p, Ge 4s and Ge 4p. A shell may have gaps between its marks, so its centre is a mean and needn't be a level. Weight in a distant band can pull a mark far out, and the centre too.", "Densities of states are of both spins, and are converged to about 5%, except beside narrow peaks and in dips. Those at the Fermi level are averaged over about 0.1 eV, so beside a steep edge they take in its tail.", "The rest of the states lies in shells that aren't named, such as most elements' outer s, or in no orbital, as between the atoms. Most metals' empty p shells aren't projected on, so their neighbours' counts and shares take in part of that weight.", "The d shell of La is wide enough to take in part of the neighbours' states, so its weight in the filled states and at the Fermi level can be too high.", "The f shell of La is empty in the free atom, so its count is mixed in from other states, and its weight in the filled states and at the Fermi level depends much on the projection."], "structure": {"cell": {"a": 7.385, "c": 4.444}, "sites": [["La", "3f", 0.4113, 0, 0], ["Ag", "1a", 0, 0, 0], ["Ga", "3g", 0.7661, 0, 0.5], ["Ge", "2d", "1/3", "2/3", 0.5]], "relaxed_in": "r²SCAN", "starting_structure": "a guess, made by putting other elements into a known structure and scaling its cell"}, "values": {"filled_shells": {"La 5d": {"electrons_per_atom": 2.2, "centre_eV": -2.37, "lower_mark_eV": -7.3, "upper_mark_eV": -0.3}, "La 4f": {"electrons_per_atom": 0.2, "centre_eV": -1.75, "lower_mark_eV": -5.4, "upper_mark_eV": -0.2}, "Ag 4d": {"electrons_per_atom": 9.6, "centre_eV": -5.53, "lower_mark_eV": -6.3, "upper_mark_eV": -4.6}, "Ga 4s": {"electrons_per_atom": 1.2, "centre_eV": -6.06, "lower_mark_eV": -8.7, "upper_mark_eV": -1.8}, "Ga 4p": {"electrons_per_atom": 2.0, "centre_eV": -2.74, "lower_mark_eV": -7.4, "upper_mark_eV": -0.7}, "Ge 4s": {"electrons_per_atom": 1.3, "centre_eV": -8.3, "lower_mark_eV": -9.2, "upper_mark_eV": -4.7}, "Ge 4p": {"electrons_per_atom": 2.7, "centre_eV": -2.27, "lower_mark_eV": -5.1, "upper_mark_eV": -1.0}}, "states_at_the_fermi_level_per_eV_per_atom": 0.49, "mean_states_per_eV_per_atom_in_ranges_from_the_fermi_level": {"−1.5 to 0 eV": 0.52, "−0.3 to 0 eV": 0.55, "0 to 0.3 eV": 0.34, "0 to 1.5 eV": 0.64}, "shares_at_the_fermi_level_percent": {"La 5d": 45, "Ga 4p": 19, "Ge 4p": 16, "Ga 4s": 6, "La 4f": 6, "Ag 4d": 3, "Ge 4s": 1, "the rest": 4}, "states_at_the_fermi_level_per_eV_per_atom_of_its_element": {"La 5d": 0.66, "La 4f": 0.082, "Ag 4d": 0.14, "Ga 4s": 0.091, "Ga 4p": 0.27, "Ge 4s": 0.023, "Ge 4p": 0.35}}, "ground_state": {"method": "r²SCAN", "program": "our DFT code", "energy_above_hull_meV_per_atom": 141, "magnetic_order": "none"}, "notes_on_the_results": {"notes": ["Within 1.5 eV of the Fermi level the density of states, per eV and atom and averaged over about 0.1 eV, is highest (1.02) at +1.45 eV. Within 1.5 eV of the Fermi level it is lowest (0.21) at −0.70 eV."]}, "run_times": {"this_property": ["Our DFT code, r²SCAN single point with density of states (9 atoms, 288 k-points, 1,815-point k-mesh for the density of states): 29 s on 16 vCPUs (AMD EPYC)."]}}